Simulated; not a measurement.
{"property": "local vibrational modes of a defect", "host": "β-Ga₂O₃", "formula": "Ga2O3", "defect": "C on a site of O paired with Si on a site of Ga", "symbol": "C_O–Si_Ga", "charge": "0", "space_group_of_the_host": "C2/m", "series": ["Local modes of C on a site of O paired with another defect, in β-Ga₂O₃", "Local modes of C_O–Si_Ga in β-Ga₂O₃, by charge", "Local modes of C_O–Si_Ga(0) across hosts"], "method": "Every value is calculated by DFT, and not measured, in the plane-wave PAW program VASP 6.6.1, and is in the meta-GGA r²SCAN unless it's under another method's name. The cell has 80 sites, on the lattice of r²SCAN in our DFT code, with one mean-value k-point, a cutoff of 500 eV and the PAW files C_GW_new, Ga_d_GW, O_GW_new and Si. Each run began with a rough one in PBEsol. The form and spin that it starts from were the lowest at this charge in HSE06, in a search of many sites, shapes and spins in our DFT code, on an earlier build, in which this charge is stable for some Fermi levels. That leaves out states whose carrier spreads into the host's bands. Such a search misses a lower form in about 4% of cases. r²SCAN relaxed that start, and moved each light atom (Si#2 and C#1) by ±0.02 Å along three axes. The other force constants began as the perfect supercell's in r²SCAN, with guessed springs for new bonds. Those that a local mode needs were then calculated, by further moves along it, until at least 95% of it lay along calculated moves. That analysis is by our own code. To compare methods, the screened hybrid HSE06 and the GGAs PBEsol and RPBE were each set to relax the defect in that cell, and to move it there along the highest of those modes, up to three (only the highest of a degenerate set), allowing for a small change in their shape. All keep that one lattice. Each method's own would change its values. There is no dispersion term, spin–orbit coupling, temperature or zero-point expansion of the lattice.", "lab_check": "For modes of heavier atoms, r²SCAN passed a check against 45 measured lines in semiconductors, with none in an oxide. It found no mode for one. Its harmonic values of the rest were 2.0% off on average and 9% at worst, and its changes between defects in one host were 8% off, with the right sign in 269 of the 270 that were over 3%. HSE06 was about 2% off, and PBEsol and RPBE 3 to 4% too low. Over both H and heavier atoms, 45 isotope shifts were 4.6% off. Most of the measured lines were read in abstracts, reviews and tables, and no mode in a gap of the host's bands was among them.", "known_error": "In 95 defects in oxides, nitrides and other crystals with wide gaps, a cell of about twice this size changed local modes by 0.5% on average and 2.6% at most, but for one that relaxed otherwise. A 2×2×2 k-mesh changed those of about 120 defects by 0.2% on average and 3% at most. Harder PAW files at 950 eV changed 115 defects' modes by 0.5% on average and 7% at most. Moving every atom changed three defects' by at most 0.2%. A mode near a band's edge can count as local in one cell and not in another, and one can be missed if it's weakly localised, above all in a gap, or if it lies mostly on a displaced neighbour. Under 1,000 cm⁻¹ HSE06's values, which come from its forces, are now and then rough. ", "definitions": "A local mode here lies outside the perfect crystal's phonon bands (over 1% above their top, or in a gap and 2.5% clear of them), and has at least 30% of its kinetic energy on the light atoms and their neighbours. The defect's other atoms may have modes of their own, which are given apart, and only where they were calculated and lie over 2% above the bands. The point group is that of the atoms within about 3 Å of the defect, to 0.05 Å. Modes that it makes degenerate are given as one, at their mean, since the cell's shape and its k-points can split them, and can lower the point group too. Wavenumbers are harmonic unless they're called anharmonic, and are for each element's commonest isotope. Whether a mode shows in infrared absorption or Raman scattering isn't calculated. A light atom's force constants and own wavenumbers are with every other atom held, along its three principal axes, and aren't lines of a spectrum. Its quartiles are those of the wavenumbers among which its kinetic energy along that axis is shared once all atoms move. Inside the host's bands these are rough, since they rest mostly on the perfect crystal's force constants, and are no sharp lines. A small v is a vacancy.", "structure_in_r²SCAN": {"shape": "One C lies on a 3-fold site of O, with 1 Si at 1.77 Å and 2 Ga at 1.89 to 1.93 Å. One Si lies on a 4-fold site of Ga, with 3 O at 1.67 to 1.69 Å and 1 C at 1.77 Å. Those two atoms are 1.77 Å apart.", "point_group": "C1", "atoms_Å": {"C#1": "0.000 0.000 0.000", "Si#2": "-0.989 -1.440 -0.292", "O#3": "-1.458 -1.442 -1.895", "O#4": "-0.104 -2.835 -0.048", "O#5": "-2.245 -1.478 0.832", "Ga#6": "-0.975 1.597 -0.277", "Ga#7": "1.910 0.115 0.284"}, "largest_force_left_eV/Å": 0.007}, "electrons_in_r²SCAN": {"net_spin_μB": 1, "moments_in_the_atoms'_spheres_μB": {"C#1": 0.47}, "least_gap_within_one_spin_at_the_k_point_eV": 2.53, "energies_of_other_net_spins_above_it_unrelaxed_eV": {"3 μB": 3.53}}, "top_of_the_host's_phonon_bands_in_r²SCAN": "809 cm⁻¹, from the force constants of a perfect cell of 170 sites. Those lack the long-range field of the longest longitudinal optical waves, which may lie higher, or in a gap. Without that field a gap among the optical bands can also close, and a mode in it then isn't listed.", "local_modes": [{"r²SCAN_wavenumber_cm⁻¹": 991, "degeneracy": 1, "lies": "22% above the host's phonon bands", "motion": "It's shared by C#1 and Si#2.", "shares_of_its_kinetic_energy": {"C#1": 0.76, "Si#2": 0.22}, "moves_for_a_longest_of_1": {"C#1": "0.60 0.78 0.14", "Si#2": "-0.19 -0.29 -0.06"}, "changes_of_bonds_with_those_moves": {"Si#2–O#3": -0.12, "Si#2–O#4": -0.18, "Si#2–O#5": -0.11, "C#1–Si#2": 1.35, "C#1–Ga#6": -0.35, "C#1–Ga#7": -0.7}, "isotopes_in_r²SCAN": [{"change": "³⁰Si in place of ²⁸Si at Si#2", "wavenumber_cm⁻¹": 984, "shift_cm⁻¹": -7.0}, {"change": "¹³C in place of ¹²C at C#1", "wavenumber_cm⁻¹": 962, "shift_cm⁻¹": -29.0}], "by_method_cm⁻¹": {"r²SCAN": 991, "HSE06": 991, "PBEsol": 973, "RPBE": 995}, "methods'_range_as_%_of_their_mean": 2.2}, {"r²SCAN_wavenumber_cm⁻¹": 845, "degeneracy": 1, "lies": "4% above the host's phonon bands, but so near them that the longest longitudinal optical waves, which the cell lacks, may reach it", "shares_of_its_kinetic_energy": {"Si#2": 0.29, "O#3": 0.28, "O#4": 0.16, "O#5": 0.05}, "moves_for_a_longest_of_1": {"C#1": "-0.02 -0.10 0.00", "Si#2": "0.18 -0.31 0.69", "O#3": "-0.24 -0.03 -0.97", "O#4": "-0.26 0.71 -0.09", "O#5": "0.32 0.05 -0.29"}, "changes_of_bonds_with_those_moves": {"Si#2–O#3": 1.71, "Si#2–O#4": -1.2, "Si#2–O#5": -0.76}, "isotopes_in_r²SCAN": [{"change": "³⁰Si in place of ²⁸Si at Si#2", "wavenumber_cm⁻¹": 837, "shift_cm⁻¹": -8.6}], "by_method_cm⁻¹": {"r²SCAN": 845, "HSE06": 853, "PBEsol": 822, "RPBE": 834}, "methods'_range_as_%_of_their_mean": 3.7}, {"r²SCAN_wavenumber_cm⁻¹": 839, "degeneracy": 1, "lies": "4% above the host's phonon bands, but so near them that the longest longitudinal optical waves, which the cell lacks, may reach it", "shares_of_its_kinetic_energy": {"C#1": 0.8, "O#4": 0.08, "Ga#6": 0.04}, "moves_for_a_longest_of_1": {"C#1": "0.74 -0.65 0.15", "Si#2": "0.01 -0.02 -0.07", "O#3": "0.04 -0.03 0.09", "O#4": "-0.01 0.28 0.00", "O#5": "-0.04 -0.04 0.05", "Ga#6": "-0.05 0.08 -0.02", "Ga#7": "-0.06 0.00 -0.01"}, "changes_of_bonds_with_those_moves": {"Si#2–O#3": -0.16, "Si#2–O#4": -0.25, "Si#2–O#5": 0.12, "C#1–Ga#6": 1.05, "C#1–Ga#7": -0.78}, "isotopes_in_r²SCAN": [{"change": "¹³C in place of ¹²C at C#1", "no_value": "It then mixes with other modes, or no longer counts as local."}], "by_method_cm⁻¹": {"r²SCAN": 839, "HSE06": 839, "PBEsol": 818, "RPBE": 829}, "methods'_range_as_%_of_their_mean": 2.5}, {"r²SCAN_wavenumber_cm⁻¹": 837, "degeneracy": 1, "lies": "4% above the host's phonon bands, but so near them that the longest longitudinal optical waves, which the cell lacks, may reach it", "shares_of_its_kinetic_energy": {"O#4": 0.39, "Si#2": 0.24, "O#3": 0.12, "C#1": 0.09, "O#5": 0.02}, "moves_for_a_longest_of_1": {"C#1": "0.53 -0.12 0.10", "Si#2": "-0.32 0.43 0.25", "O#3": "-0.10 -0.09 -0.53", "O#4": "0.37 -0.93 0.09", "O#5": "0.19 -0.04 -0.14", "Ga#7": "-0.06 0.00 -0.01"}, "changes_of_bonds_with_those_moves": {"Si#2–O#3": 0.69, "Si#2–O#4": 1.47, "Si#2–O#5": -0.63, "C#1–Ga#6": 0.4, "C#1–Ga#7": -0.59}, "isotopes_in_r²SCAN": [{"change": "³⁰Si in place of ²⁸Si at Si#2", "wavenumber_cm⁻¹": 831, "shift_cm⁻¹": -6.6}, {"change": "¹³C in place of ¹²C at C#1", "wavenumber_cm⁻¹": 837, "shift_cm⁻¹": -0.6}, {"change": "¹⁸O in place of ¹⁶O at O#4", "no_value": "It then mixes with other modes, or no longer counts as local."}]}], "light_atoms_in_r²SCAN": [{"atom": "Si#2", "neighbours_Å": {"O#3": 1.67, "O#4": 1.67, "O#5": 1.686, "C#1": 1.771}, "principal_axes": [{"axis": "-0.29 -0.95 -0.09", "force_constant_eV/Å²": 41.6, "own_wavenumber_cm⁻¹": 636, "quartiles_cm⁻¹": [390, 510, 840]}, {"axis": "0.18 -0.15 0.97", "force_constant_eV/Å²": 35.3, "own_wavenumber_cm⁻¹": 585, "quartiles_cm⁻¹": [300, 500, 850]}, {"axis": "0.94 -0.26 -0.21", "force_constant_eV/Å²": 33.4, "own_wavenumber_cm⁻¹": 570, "quartiles_cm⁻¹": [320, 460, 790]}]}, {"atom": "C#1", "neighbours_Å": {"Si#2": 1.771, "Ga#6": 1.891, "Ga#7": 1.935}, "principal_axes": [{"axis": "0.63 0.76 0.14", "force_constant_eV/Å²": 35.6, "own_wavenumber_cm⁻¹": 898, "quartiles_cm⁻¹": [990, 990, 990]}, {"axis": "0.75 -0.65 0.15", "force_constant_eV/Å²": 28.0, "own_wavenumber_cm⁻¹": 796, "quartiles_cm⁻¹": [840, 840, 840]}, {"axis": "-0.21 -0.01 0.98", "force_constant_eV/Å²": 6.87, "own_wavenumber_cm⁻¹": 395, "quartiles_cm⁻¹": [300, 360, 470]}]}], "bonds_by_method_Å": {"mean from Si#2 to O#3, O#4 and O#5": {"r²SCAN": 1.675, "HSE06": 1.672, "PBEsol": 1.685, "RPBE": 1.681}, "C#1–Si#2": {"r²SCAN": 1.771, "HSE06": 1.774, "PBEsol": 1.778, "RPBE": 1.77}}, "host_crystal": {"primitive_cell_Å": ["0.0000 3.0398 0.0000", "-1.3888 0.0000 5.6410", "6.1283 -1.5199 0.0022"], "supercell_matrices": {"80 sites": [[-1, 1, -1], [2, 0, -1], [-3, -1, -1]]}}, "run_times": ["r²SCAN relaxation, force constants and local modes, in VASP, in the small cell (80 atoms): 6,474 s on 16 vCPUs (Intel Xeon).", "HSE06 relaxation and displacements, in VASP, in the small cell (80 atoms): 6,866 s on 32 vCPUs (Intel Xeon).", "PBEsol relaxation and displacements, in VASP, in the small cell (80 atoms): 828 s on 16 vCPUs (AMD EPYC).", "RPBE relaxation and displacements, in VASP, in the small cell (80 atoms): 1,096 s on 16 vCPUs (Intel Xeon).", "r²SCAN single point at another spin, in VASP, in the small cell (80 atoms): 404 s on 16 vCPUs (Intel Xeon)."]}